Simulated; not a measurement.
{"formula": "Mn12P5", "space_group": "I4/m", "property": "magnetic ground state among collinear orders", "method": {"name": "r²SCAN", "program": "dft", "known_error": "On metals of V to Ni other than oxides and halides in our tests, it told rightly whether a magnet has a net moment or is an antiferromagnet in 82 of 96, made strong magnets' net moments 14% too large on average, and gave moments to 13 of 22 that have no magnetic order. Its competing phases and elements may have used any of our builds. Put on one zero, their energies agreed within 0.13 meV per atom in nine of ten, but about one magnetic run in fifty ended in another state."}, "notes": ["The moments are spins alone, and a site's is that within a sphere whose radius is about 0.4 of its atom's shortest bond.", "A label such as Mn1 counts that element's sites, in the structure's order.", "Moments that are too large can reverse the polarisation's sign, as they do in iron.", "In our tests r²SCAN made most magnetic metals' net moments too large, a few by over half. A weak moment can be several times too large, and even a large one may not be real.", "r²SCAN's large moments on Mn made several metals' volumes over 5% too large in our tests."], "caution": "Some of these results are doubtful; see the notes after them.", "structure": {"cell": {"a": 8.997, "c": 5.168}, "sites": [["Mn", "8h", 0.0636, 0.3601, 0], ["Mn", "16i", 0.1166, 0.8172, 0.2462], ["P", "2a", 0, 0, 0], ["P", "8h", 0.198, 0.5871, 0]], "relaxed_in": "r²SCAN", "starting_structure": "a guess, made by putting other elements into another crystal's structure, and relaxing or resizing it with learned potentials"}, "values": {"magnetic_order": "ferrimagnetic", "kind_of_order_is_decided_in_this_method": true, "net_moment_μB_per_formula_unit": 4.61, "magnetisation_T": 0.26, "site_moments_μB": {"Mn1": -3.38, "Mn2": 2.25, "P1": -0.13, "P2": -0.05}, "spin_polarisation_at_fermi_level_percent": -20, "list_of_orders": [{"order": "the ground state's order (spins opposed in none of the Mn2–Mn2 pairs at 2.54 Å, all of the Mn1–Mn2 pairs at 2.61 Å, all at 2.64 Å and none of the Mn2–Mn2 pairs at 2.69 Å)", "energy_meV_per_magnetic_atom": -177}, {"order": "spins opposed in none of the Mn2–Mn2 pairs at 2.54 Å, half of the Mn1–Mn2 pairs at 2.61 Å, half at 2.64 Å and half of the Mn2–Mn2 pairs at 2.69 Å", "energy_meV_per_magnetic_atom": -111}, {"order": "spins opposed in none of the Mn2–Mn2 pairs at 2.54 Å, none of the Mn1–Mn2 pairs at 2.61 Å, all at 2.64 Å and none of the Mn2–Mn2 pairs at 2.69 Å", "energy_meV_per_magnetic_atom": -102}, {"order": "spins opposed in all of the Mn2–Mn2 pairs at 2.54 Å, half of the Mn1–Mn2 pairs at 2.61 Å, half at 2.64 Å and all of the Mn2–Mn2 pairs at 2.69 Å", "energy_meV_per_magnetic_atom": -16.7}, {"order": "parallel spins", "energy_meV_per_magnetic_atom": 0}]}, "ground_state": {"method": "r²SCAN", "program": "dft", "energy_above_hull_meV_per_atom": 56}, "notes_on_the_results": {"notes": ["By their coarse meshes of k-points, the list's energies can be several meV off.", "The polarisation is averaged over about 0.1 eV, and is negative since it favours the minority spin.", "Spins are parallel out to 2.54 Å, and opposed in all of the Mn1–Mn2 pairs at 2.61 Å and in none of the Mn2–Mn2 pairs at 2.62 Å.", "This is the lowest state found from 72 collinear starts. The list's distances and energies, per Mn, are from rougher runs with fewer k-points, on one structure close to the final one. With the two compared states relaxed and with the full k-points, this state lies 148 meV per Mn below parallel spins. The list leaves out further states, from −84 up."]}}